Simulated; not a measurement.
{"property": "energy of a planar fault in a random alloy", "host": "Al", "host_structure": "fcc", "alloy": "Al(1−x)Zn(x) at x = 0.083", "fault": "midpoint of the slip by 1/6[1 1 -2] on (1 1 1)", "series": ["The midpoint of the slip by 1/6[1 1 -2] on (1 1 1) in fcc Al(1−x)Zn(x)", "The midpoint of the slip by 1/6[1 1 -2] on (1 1 1) in fcc Al with a guest on a twelfth of the sites of Al"], "definition": "The energy is the excess over the same cell before it slips, for each unit of area. The midpoint lies at or near the top of the slip's barrier. It's the mean over six planes, each slipped in turn, with no atoms changing places, and so with no segregation. The alloy is taken as random, in the host's structure, and needn't be stable so.", "method": "r²SCAN, with plane waves and PAW, in a leaning periodic cell of 72 atoms with no vacuum, and one fault in its 14 Å. The cell is a special quasirandom one of our own making, with as many guests in each plane, annealed so that their pairs, and the changes in those on slipping, are near a random alloy's. Its volume and atoms were relaxed. After each slip the atoms and the cell's height relaxed again, with each atomic plane's centre held sideways. The plane waves faded out smoothly about a cutoff of 360 eV, with Gaussian smearing of 0.2 eV, and energies are taken to zero width. It was relaxed on 4×4×3 k-points, and its energy is on 9×9×6. The DFT code's search for lower electronic states ran on each final structure, on the coarser mesh, and included magnetic ones. PBEsol and RPBE repeated every slip as single points on r²SCAN's structures, at 300 and 300 eV. The structures were scaled by 1.005 for PBEsol and 1.018 for RPBE, which brings the pure host to that functional's own volume. There is no spin–orbit coupling, and no vibration or temperature. r²SCAN took 3 such cells, from different seeds, and the energy is their mean. The other methods took the first alone, and add r²SCAN's change from that to the mean. The details below are the first's.", "known_errors": "The energy of slip hasn't been checked against measurements. Denser k-meshes moved three metallic alloys' energies by about 2 mJ/m² or less, which is up to a third of a small one. Six pure metals in this short cell were within 3 mJ/m² of their own records, which is 16% for Ag. Dilute cells from different seeds can be alike, and then understate the error. ", "fault_energy_mJ_per_m2": {"r2SCAN": 208, "PBEsol": 161, "RPBE": 143}, "by_cell_r2SCAN_mJ_per_m2": [208, 208, 208], "by_slip_mJ_per_m2": {"r2SCAN": [212, 210, 208, 204, 206, 208], "PBEsol": [165, 162, 160, 158, 159, 161], "RPBE": [145, 146, 142, 141, 141, 143]}, "standard_deviation_of_single_slips_r2SCAN_mJ_per_m2": 2.7, "at_the_fault_r2SCAN": {"on_the_coarser_mesh_mJ_per_m2": 183, "bonds_across_a_plane": {"Al–Al": {"count": 20.2, "mean_ang": 2.772}, "Al–Zn": {"count": 3.7, "mean_ang": 2.765}, "Zn–Zn": {"count": 0.2, "mean_ang": 2.784}}}, "before_the_slip_r2SCAN": {"a_ang": 3.987, "a_over_the_host's": 0.9979, "bonds_in_the_cell": {"Al–Al": {"count": 362.0, "mean_ang": 2.821}, "Al–Zn": {"count": 68.0, "mean_ang": 2.81}, "Zn–Zn": {"count": 2.0, "mean_ang": 2.819}}, "cell_ang": [[8.457, -4.883, 0.0], [0.0, 9.765, 0.0], [0.0, 0.0, 13.81]], "atoms_ang": ["Al 1.411 0.814 1.151", "Al 2.824 3.252 1.151", "Al 4.238 0.800 1.144", "Al 5.637 3.253 1.151", "Al 7.036 0.797 1.144", "Al -0.003 8.137 1.151", "Al 1.411 5.695 1.151", "Al 2.827 -1.627 1.150", "Al 4.239 5.710 1.159", "Zn 5.637 -1.625 1.151", "Al 7.037 -4.054 1.158", "Al -0.006 3.255 1.150", "Al 2.828 1.626 3.455", "Al 4.235 4.071 3.456", "Al 5.636 1.625 3.457", "Al 7.042 4.077 3.452", "Al -0.006 6.505 3.453", "Al 1.413 -0.815 3.453", "Al 2.828 6.508 3.455", "Al 4.239 -0.827 3.443", "Zn 5.637 -3.253 3.453", "Al 7.037 -0.824 3.445", "Al -0.006 1.628 3.456", "Al 1.407 4.067 3.452", "Al -0.001 -0.001 5.757", "Al 1.416 2.441 5.756", "Al 2.827 0.007 5.755", "Zn 4.231 2.436 5.754", "Al 5.638 0.007 5.757", "Al 7.038 2.436 5.757", "Al -0.006 4.883 5.757", "Al 1.412 7.324 5.752", "Al 2.823 4.874 5.757", "Al 4.234 -2.441 5.748", "Al 5.633 4.875 5.752", "Al 7.043 -2.443 5.746", "Al 1.414 0.818 8.063", "Al 2.826 3.247 8.056", "Al 4.233 0.819 8.059", "Al 5.637 3.245 8.050", "Zn 7.043 0.813 8.056", "Al -0.007 8.132 8.056", "Al 1.402 5.694 8.056", "Al 2.818 -1.625 8.054", "Al 4.229 5.697 8.057", "Al 5.640 -1.615 8.056", "Al 7.047 -4.067 8.055", "Al -0.003 3.263 8.054", "Zn 2.825 1.627 10.357", "Al 4.226 4.058 10.357", "Al 5.634 1.623 10.351", "Al 7.047 4.069 10.360", "Al -0.006 6.508 10.351", "Al 1.416 -0.806 10.358", "Al 2.818 6.513 10.359", "Al 4.230 -0.803 10.365", "Al 5.639 -3.251 10.360", "Al 7.040 -0.805 10.361", "Al 0.006 1.633 10.359", "Al 1.411 4.063 10.358", "Al -0.002 0.002 12.663", "Al 1.410 2.440 12.655", "Al 2.827 0.005 12.654", "Al 4.230 2.431 12.654", "Zn 5.636 0.003 12.659", "Al 7.041 2.430 12.657", "Al -0.009 4.883 12.655", "Al 1.412 7.326 12.658", "Al 2.821 4.886 12.663", "Al 4.239 -2.424 12.669", "Al 5.637 4.884 12.661", "Al 7.038 -2.427 12.668"]}, "run_times": ["r²SCAN relaxation of the perfect crystal, in the DFT code (1 atoms): 9 s on 8 vCPUs (AMD EPYC).", "r²SCAN relaxation and single point of the perfect alloy, in the DFT code, 3 runs (72 atoms): 267 to 428 s each on 16 vCPUs (AMD EPYC).", "r²SCAN relaxation and single point of the alloy, slipped on one plane, in the DFT code, 18 runs (72 atoms): 227 to 485 s each on 16 vCPUs (AMD EPYC).", "PBEsol search for the perfect crystal's volume, in the DFT code (1 atoms): 4 s on 8 vCPUs (AMD EPYC).", "PBEsol single points on r²SCAN's structures, in the DFT code, 7 runs (72 atoms): 107 to 122 s each on 16 vCPUs (AMD EPYC).", "RPBE search for the perfect crystal's volume, in the DFT code (1 atoms): 5 s on 8 vCPUs (AMD EPYC).", "RPBE single points on r²SCAN's structures, in the DFT code, 7 runs (72 atoms): 117 to 155 s each on 16 vCPUs (AMD EPYC)."]}